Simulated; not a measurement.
{"material": "P6₃mc MgTe(10-10) on P-3m1 SrMg₂N₂(10-11)", "family": "junctions of semiconductors and insulators", "design": {"substrate": "SrMg2N2", "film": "MgTe", "fit": 1}, "method": "One abrupt interface between two stoichiometric slabs in vacuum, at 0 K, with the film strained to the substrate. Indices are on the axes of each space group's standard setting. Each crystal was relaxed beforehand in r²SCAN+rVV10 in VASP. The learned potential PET-MAD ranked its faces and endings, and with D3 chose the arrangement, and but for magnetic metals and some other magnets set the film's thinning and inner displacements and each slab's far face, which DFT holds as they are. r²SCAN+rVV10 in our DFT code (PAW, 480 eV, dipole correction) relaxed up to 6 Å on each side of the interface, and the same atoms of each slab alone, for up to three pairs of endings. The values are those of the pair with the highest work of separation less the cost of its two cuts, which is the potential's less what the bare slabs gain in DFT. Band edges are those of the unstrained bulk crystals in HSE06, plus any spin–orbit shift from r²SCAN in VASP, lined up by the atoms' potentials in each slab's middle, and followed to the interface along any field there.", "check_against_measurements": {"summary": "The valence offsets were compared with published measurements on 103 pairs, whatever face was measured, and the conduction offsets on 40, many of them derived from measured gaps. They were 0.91 and 0.93 eV off (root mean square). Half of the valence offsets were within 0.38 eV, but 19 missed by over 1 eV, and the worst by 3.9 eV. Sorted afterwards, those with a face that is said to be made neutral by a partly filled plane, or with a warning of a field, did no better than predicting no change, and those with a gap of over 6 eV were about 1.2 eV off. The work and the dipole are unchecked. About a fifth of the library was added after this comparison: most of its magnets, ordered alloys and semimetals, every crystal of over 24 atoms, and those with Pr, Nd or a noble gas.", "properties": {"valence offset": {"bar": "missed, with a mean error in a change of 0.92 eV, against a bar of 0.35 and 1.76 for predicting no change", "least_change_taken_as_resolved": "0.95 eV"}, "conduction offset": {"bar": "missed, with a mean error in a change of 0.70 eV, against a bar of 0.35 and 1.42 for predicting no change", "least_change_taken_as_resolved": "0.95 eV"}}}, "warnings": ["Nothing tests how far the two crystals would react in time, or whether this interface could be grown. Other faces, endings or oxygen contents can give very different values."], "caution": "Some of these results are doubtful; see the notes after them.", "substrate": {"formula": "SrMg2N2", "space_group": "P-3m1", "lattice_lengths_A": [3.603, 3.603, 6.334], "face": "(10-11)", "cells_in_the_ending": 1, "outer_planes_before_relaxing": "Mg, SrN₂ at 0.8 Å, Mg at 1.7 Å, Mg at 2.8 Å", "on_the_relaxed_bare_face": "each element's outermost atom lies at a depth of 0.0 Å for Mg, 0.5 Å for Sr and 0.5 Å for N", "hse06_gap_eV": 2.95, "r2scan_rvv10_gap_without_spin_orbit_coupling_eV": 2.42, "spin_orbit_coupling_included": true, "bare_ionisation_energy_eV": 3.59, "bare_electron_affinity_eV": 0.64}, "film": {"formula": "MgTe", "space_group": "P6_3mc", "lattice_lengths_A": [4.554, 4.554, 7.436], "face": "(10-10)", "cells_in_the_ending": 1, "outer_planes_before_relaxing": "MgTe, MgTe at 1.3 Å", "on_the_relaxed_bare_face": "each element's outermost atom lies at a depth of 0.0 Å for Te and 0.9 Å for Mg", "note": "The lattice lengths are the unstrained crystal's, and the bare levels the strained film's.", "hse06_gap_eV": 3.11, "r2scan_rvv10_gap_without_spin_orbit_coupling_eV": 3.15, "spin_orbit_coupling_included": true, "bare_ionisation_energy_eV": 6.26, "bare_electron_affinity_eV": 3.15}, "fit": "3 cells of MgTe(10-10) on 4 of SrMg₂N₂(10-11), with [0001] along [1-210], in 101.7 Å² and 200 atoms; the film is strained by +3.4% and −3.1% in the plane and −0.4% along its normal", "values": {"valence_offset_eV": -1.01, "conduction_offset_eV": -0.84, "work_of_separation_J_per_m2": 0.63, "shortest_distance_across_A": 2.07, "interface_dipole_eV": 1.67, "alignment": "staggered (type II), with the lower conduction edge in MgTe and the higher valence edge in SrMg₂N₂"}, "standard_errors": {}, "definitions": {"valence_offset_eV": "The film's valence edge less the substrate's.", "conduction_offset_eV": "The film's conduction edge less the substrate's.", "work_of_separation_J_per_m2": "The energy to part the interface into two relaxed slabs, with the film still strained.", "shortest_distance_across_A": "The shortest distance between an atom of the substrate and one of the film.", "interface_dipole_eV": "How far joining raises the film's levels against the substrate's, from where a common vacuum level puts them."}, "search": ["the learned potential PET-MAD, with D3's dispersion, relaxed 32 placings, and has a work of separation of 0.68 J/m² for this one", "SrMg₂N₂ ends, before relaxing and in one cell of its face, in Mg, SrN₂ at 0.8 Å, Mg at 1.7 Å, Mg at 2.8 Å", "MgTe ends, before relaxing and in one cell of its face, in MgTe, MgTe at 1.3 Å"], "other_endings": [], "bonding": "shortest distance across 2.07 Å (Mg–N, the film's atom first); contacts within 1.17 times their covalent radii and 0.7 Å of both atoms' shortest: Mg–N 2.0 per nm² at 2.07 Å, Te–Mg 2.0 per nm² at 2.91–3.02 Å, Te–Sr 2.0 per nm² at 3.30–3.82 Å, Mg–Sr 1.0 per nm² at 3.85 Å", "structure": {"cell_A": [[-7.205, 0.0, 0.0], [0.0, -14.121, 0.0], [0.0, 0.0, 51.2]], "symbols": "Mg N Sr N Mg Mg N Sr N Mg Mg N Sr N Mg Mg N Sr N Mg Mg N Sr N Mg Mg N Sr N Mg Mg N Sr N Mg Mg N Sr N Mg Mg N Sr N Mg Mg N Sr N Mg Mg N Sr N Mg Mg N Sr N Mg Mg N Sr N Mg Mg N Sr N Mg Mg N Sr N Mg Mg N Sr N Mg Mg N Sr N Mg Mg N Sr N Mg Mg N Sr N Mg Mg N Sr N Mg Mg N Sr N Mg Mg N Sr N Mg Mg N Sr N Mg Mg N Sr N Mg Mg N Sr N Mg Mg N Sr N Mg Mg N Sr N Mg Mg N Sr N Mg Mg Te Mg Te Mg Te Mg Te Mg Te Mg Te Mg Te Mg Te Mg Te Mg Te Mg Te Mg Te Mg Te Mg Te Mg Te Mg Te Mg Te Mg Te Mg Te Mg Te Mg Te Mg Te Mg Te Mg Te Mg Te Mg Te Mg Te Mg Te Mg Te Mg Te", "substrate_atoms": 140, "positions_from_the_learned_potential_A": [[-5.41, -4.28, 6.82], [-3.6, -3.34, 7.33], [-5.4, -1.14, 7.28], [-5.41, -6.25, 7.73], [-3.61, -5.32, 8.41], [-3.6, -2.84, 9.4], [-5.4, -1.89, 10.1], [-5.4, -6.93, 10.29], [-3.6, -4.83, 10.46], [-5.4, -3.88, 11.1], [-5.4, -1.47, 12.24], [-3.6, -0.51, 12.92], [-3.6, -5.51, 13.07], [-5.4, -3.46, 13.22], [-3.6, -2.5, 13.9], [-3.6, -0.09, 15.04], [-3.6, -6.19, 15.72], [-5.4, -4.14, 15.87], [-3.6, -2.08, 16.01], [-5.4, -1.12, 16.7], [-3.6, -5.78, 17.83], [-5.4, -4.81, 18.52], [-3.6, -2.76, 18.67], [-5.4, -0.7, 18.81], [-5.4, -6.8, 19.5], [-5.41, -4.4, 20.67], [-3.58, -3.41, 21.32], [-5.41, -1.38, 21.46], [-5.4, -6.38, 21.62], [-3.58, -5.46, 22.35], [-3.68, -2.98, 23.44], [-5.43, -1.97, 23.95], [-5.35, -7.1, 24.42], [-3.72, -4.96, 24.38], [-5.47, -3.98, 25.07], [-1.8, -4.28, 6.82], [-0.0, -3.34, 7.33], [-1.8, -1.14, 7.28], [-1.8, -6.25, 7.73], [-0.0, -5.32, 8.41], [-0.0, -2.84, 9.4], [-1.8, -1.89, 10.1], [-1.8, -6.93, 10.29], [-0.0, -4.83, 10.46], [-1.8, -3.88, 11.1], [-1.8, -1.47, 12.24], [-7.21, -0.51, 12.92], [-7.21, -5.51, 13.07], [-1.8, -3.46, 13.22], [-7.21, -2.5, 13.9], [-0.0, -0.09, 15.04], [-7.21, -6.19, 15.72], [-1.8, -4.14, 15.87], [-0.0, -2.08, 16.01], [-1.8, -1.12, 16.7], [-0.0, -5.78, 17.83], [-1.8, -4.81, 18.52], [-7.21, -2.76, 18.67], [-1.8, -0.7, 18.81], [-1.8, -6.8, 19.5], [-1.81, -4.4, 20.64], [-0.04, -3.4, 21.31], [-1.81, -1.36, 21.47], [-1.8, -6.38, 21.59], [-0.03, -5.47, 22.34], [-0.0, -2.99, 23.42], [-1.86, -2.12, 24.45], [-1.69, -7.41, 24.72], [-0.0, -4.96, 24.35], [-1.86, -4.32, 24.84], [-3.61, -11.35, 6.82], [-1.8, -10.4, 7.33], [-3.6, -8.21, 7.28], [-3.6, -13.31, 7.73], [-1.8, -12.38, 8.41], [-1.8, -9.9, 9.4], [-3.6, -8.95, 10.1], [-3.6, -13.99, 10.29], [-1.8, -11.89, 10.46], [-3.6, -10.94, 11.1], [-3.6, -8.53, 12.24], [-1.8, -7.57, 12.92], [-1.8, -12.58, 13.07], [-3.6, -10.52, 13.22], [-1.8, -9.56, 13.9], [-1.8, -7.15, 15.04], [-1.8, -13.25, 15.72], [-3.6, -11.2, 15.87], [-1.8, -9.14, 16.01], [-3.6, -8.18, 16.7], [-1.8, -12.84, 17.83], [-3.6, -11.87, 18.52], [-1.8, -9.82, 18.67], [-3.6, -7.76, 18.81], [-3.6, -13.86, 19.5], [-3.59, -11.44, 20.62], [-1.8, -10.57, 21.32], [-3.57, -8.37, 21.46], [-3.57, -13.46, 21.63], [-1.8, -12.53, 22.28], [-1.79, -10.06, 23.36], [-3.58, -9.1, 23.96], [-3.7, -0.0, 24.55], [-1.82, -11.9, 24.79], [-3.74, -10.93, 24.95], [-0.0, -11.35, 6.82], [-5.41, -10.4, 7.33], [-7.2, -8.21, 7.28], [-0.0, -13.31, 7.73], [-5.41, -12.38, 8.41], [-5.4, -9.9, 9.4], [-0.0, -8.95, 10.1], [-0.0, -13.99, 10.29], [-5.4, -11.89, 10.46], [-0.0, -10.94, 11.1], [-0.0, -8.53, 12.24], [-5.4, -7.57, 12.92], [-5.4, -12.58, 13.07], [-0.0, -10.52, 13.22], [-5.4, -9.56, 13.9], [-5.4, -7.15, 15.04], [-5.4, -13.25, 15.72], [-7.21, -11.2, 15.87], [-5.4, -9.14, 16.01], [-7.21, -8.18, 16.7], [-5.4, -12.84, 17.83], [-7.21, -11.87, 18.52], [-5.4, -9.82, 18.67], [-0.0, -7.76, 18.81], [-7.21, -13.86, 19.5], [-0.0, -11.45, 20.63], [-5.4, -10.5, 21.2], [-0.01, -8.38, 21.45], [-0.02, -13.45, 21.65], [-5.39, -12.53, 22.26], [-5.4, -10.03, 23.2], [-7.2, -9.13, 23.94], [-7.05, -0.02, 24.52], [-5.37, -11.99, 24.24], [-7.03, -10.96, 24.97], [-5.01, -14.05, 43.53], [-2.5, -14.05, 44.38], [-1.93, -11.7, 43.0], [-6.29, -11.7, 42.87], [-5.46, -11.69, 40.19], [-2.7, -11.69, 40.26], [-1.9, -9.34, 38.96], [-6.33, -9.34, 38.98], [-5.5, -14.04, 36.32], [-2.73, -14.04, 36.31], [-1.9, -11.69, 35.04], [-6.33, -11.69, 35.05], [-5.5, -11.69, 32.4], [-2.73, -11.69, 32.38], [-1.97, -9.4, 31.09], [-6.41, -9.32, 31.29], [-5.46, -0.02, 28.63], [-2.7, -0.04, 28.24], [-1.75, -11.94, 26.87], [-6.32, -11.69, 27.65], [-5.01, -4.63, 43.53], [-2.5, -4.64, 44.38], [-1.93, -2.28, 43.0], [-6.29, -2.28, 42.87], [-5.46, -2.28, 40.19], [-2.7, -2.28, 40.26], [-1.9, -14.04, 38.96], [-6.33, -14.05, 38.98], [-5.5, -4.63, 36.32], [-2.73, -4.63, 36.31], [-1.9, -2.27, 35.04], [-6.33, -2.28, 35.05], [-5.5, -2.28, 32.4], [-2.73, -2.28, 32.38], [-1.92, -14.05, 31.03], [-6.36, -14.05, 31.22], [-5.49, -4.61, 28.67], [-2.72, -4.44, 28.33], [-1.73, -2.09, 26.53], [-6.29, -2.31, 27.37], [-5.01, -9.34, 43.53], [-2.5, -9.35, 44.38], [-1.93, -6.99, 43.0], [-6.29, -6.99, 42.87], [-5.46, -6.98, 40.19], [-2.7, -6.98, 40.26], [-1.9, -4.63, 38.96], [-6.33, -4.63, 38.98], [-5.5, -9.34, 36.32], [-2.73, -9.34, 36.31], [-1.9, -6.98, 35.04], [-6.33, -6.98, 35.05], [-5.5, -6.98, 32.4], [-2.73, -6.98, 32.38], [-1.95, -4.55, 31.08], [-6.39, -4.64, 31.26], [-5.51, -9.3, 28.72], [-2.75, -9.47, 28.32], [-1.71, -6.95, 28.52], [-6.41, -6.99, 27.52]], "relaxed_positions_A": [[-5.41, -4.28, 6.82], [-3.6, -3.34, 7.33], [-5.4, -1.14, 7.28], [-5.41, -6.25, 7.73], [-3.61, -5.32, 8.41], [-3.6, -2.84, 9.4], [-5.4, -1.89, 10.1], [-5.4, -6.93, 10.29], [-3.6, -4.83, 10.46], [-5.4, -3.88, 11.1], [-5.4, -1.47, 12.24], [-3.6, -0.51, 12.92], [-3.6, -5.51, 13.07], [-5.4, -3.46, 13.22], [-3.6, -2.5, 13.9], [-3.6, -0.09, 15.04], [-3.6, -6.19, 15.72], [-5.4, -4.14, 15.87], [-3.6, -2.08, 16.01], [-5.4, -1.12, 16.7], [-3.6, -5.78, 17.83], [-5.4, -4.81, 18.52], [-3.6, -2.76, 18.67], [-5.4, -0.7, 18.81], [-5.4, -6.8, 19.5], [-5.41, -4.4, 20.67], [-3.58, -3.41, 21.33], [-5.42, -1.38, 21.47], [-5.4, -6.39, 21.62], [-3.59, -5.46, 22.35], [-3.68, -2.98, 23.44], [-5.43, -1.96, 23.95], [-5.35, -7.1, 24.43], [-3.71, -4.96, 24.38], [-5.46, -3.98, 25.06], [-1.8, -4.28, 6.82], [-0.0, -3.34, 7.33], [-1.8, -1.14, 7.28], [-1.8, -6.25, 7.73], [-0.0, -5.32, 8.41], [-0.0, -2.84, 9.4], [-1.8, -1.89, 10.1], [-1.8, -6.93, 10.29], [-0.0, -4.83, 10.46], [-1.8, -3.88, 11.1], [-1.8, -1.47, 12.24], [-7.21, -0.51, 12.92], [-7.21, -5.51, 13.07], [-1.8, -3.46, 13.22], [-7.21, -2.5, 13.9], [0.0, -0.09, 15.04], [-7.21, -6.19, 15.72], [-1.8, -4.14, 15.87], [0.0, -2.08, 16.01], [-1.8, -1.12, 16.7], [0.0, -5.78, 17.83], [-1.8, -4.81, 18.52], [-7.21, -2.76, 18.67], [-1.8, -0.7, 18.81], [-1.8, -6.8, 19.5], [-1.81, -4.4, 20.64], [-0.03, -3.4, 21.32], [-1.81, -1.37, 21.46], [-1.8, -6.39, 21.6], [-0.02, -5.46, 22.34], [0.0, -2.99, 23.42], [-1.85, -2.12, 24.46], [-1.69, -7.38, 24.67], [0.0, -4.95, 24.35], [-1.85, -4.31, 24.84], [-3.61, -11.35, 6.82], [-1.8, -10.4, 7.33], [-3.6, -8.21, 7.28], [-3.6, -13.31, 7.73], [-1.8, -12.38, 8.41], [-1.8, -9.9, 9.4], [-3.6, -8.95, 10.1], [-3.6, -13.99, 10.29], [-1.8, -11.89, 10.46], [-3.6, -10.94, 11.1], [-3.6, -8.53, 12.24], [-1.8, -7.57, 12.92], [-1.8, -12.58, 13.07], [-3.6, -10.52, 13.22], [-1.8, -9.56, 13.9], [-1.8, -7.15, 15.04], [-1.8, -13.25, 15.72], [-3.6, -11.2, 15.87], [-1.8, -9.14, 16.01], [-3.6, -8.18, 16.7], [-1.8, -12.84, 17.83], [-3.6, -11.87, 18.52], [-1.8, -9.82, 18.67], [-3.6, -7.76, 18.81], [-3.6, -13.86, 19.5], [-3.6, -11.44, 20.62], [-1.8, -10.57, 21.32], [-3.57, -8.37, 21.46], [-3.58, -13.47, 21.65], [-1.8, -12.53, 22.26], [-1.79, -10.07, 23.36], [-3.59, -9.1, 23.95], [-3.69, 0.0, 24.49], [-1.83, -11.89, 24.8], [-3.74, -10.93, 24.94], [-0.0, -11.35, 6.82], [-5.41, -10.4, 7.33], [-7.2, -8.21, 7.28], [-0.0, -13.31, 7.73], [-5.41, -12.38, 8.41], [-5.4, -9.9, 9.4], [-0.0, -8.95, 10.1], [-0.0, -13.99, 10.29], [-5.4, -11.89, 10.46], [-0.0, -10.94, 11.1], [0.0, -8.53, 12.24], [-5.4, -7.57, 12.92], [-5.4, -12.58, 13.07], [0.0, -10.52, 13.22], [-5.4, -9.56, 13.9], [-5.4, -7.15, 15.04], [-5.4, -13.25, 15.72], [-7.21, -11.2, 15.87], [-5.4, -9.14, 16.01], [-7.21, -8.18, 16.7], [-5.4, -12.84, 17.83], [-7.21, -11.87, 18.52], [-5.4, -9.82, 18.67], [0.0, -7.76, 18.81], [-7.21, -13.86, 19.5], [0.0, -11.44, 20.62], [-5.4, -10.51, 21.2], [-0.01, -8.37, 21.45], [-0.02, -13.47, 21.66], [-5.39, -12.52, 22.26], [-5.4, -10.03, 23.2], [-7.19, -9.12, 23.94], [-7.06, -0.01, 24.51], [-5.38, -11.99, 24.25], [-7.03, -10.95, 24.98], [-4.99, -14.06, 43.58], [-2.48, -14.07, 44.43], [-1.91, -11.71, 43.04], [-6.27, -11.71, 42.91], [-5.44, -11.7, 40.24], [-2.67, -11.7, 40.31], [-1.88, -9.35, 39.01], [-6.31, -9.35, 39.03], [-5.48, -14.06, 36.37], [-2.71, -14.06, 36.35], [-1.88, -11.7, 35.08], [-6.31, -11.7, 35.1], [-5.48, -11.7, 32.44], [-2.71, -11.7, 32.43], [-1.95, -9.41, 31.11], [-6.38, -9.34, 31.33], [-5.46, -0.02, 28.64], [-2.7, -0.03, 28.27], [-1.76, -11.93, 26.87], [-6.35, -11.71, 27.71], [-4.99, -4.65, 43.58], [-2.48, -4.65, 44.43], [-1.91, -2.3, 43.04], [-6.27, -2.3, 42.91], [-5.44, -2.29, 40.24], [-2.67, -2.29, 40.31], [-1.88, -14.06, 39.01], [-6.31, -14.06, 39.03], [-5.48, -4.64, 36.37], [-2.71, -4.64, 36.35], [-1.88, -2.29, 35.08], [-6.31, -2.29, 35.1], [-5.48, -2.29, 32.44], [-2.71, -2.29, 32.43], [-1.9, -14.07, 31.03], [-6.34, -14.07, 31.26], [-5.51, -4.62, 28.69], [-2.73, -4.44, 28.38], [-1.74, -2.08, 26.53], [-6.33, -2.32, 27.43], [-4.99, -9.35, 43.58], [-2.48, -9.36, 44.43], [-1.91, -7.0, 43.04], [-6.27, -7.0, 42.91], [-5.44, -7.0, 40.24], [-2.67, -7.0, 40.31], [-1.88, -4.64, 39.01], [-6.31, -4.64, 39.03], [-5.48, -9.35, 36.37], [-2.71, -9.35, 36.35], [-1.88, -7.0, 35.08], [-6.31, -7.0, 35.1], [-5.48, -7.0, 32.44], [-2.71, -7.0, 32.43], [-1.94, -4.56, 31.1], [-6.37, -4.65, 31.3], [-5.51, -9.31, 28.72], [-2.75, -9.48, 28.38], [-1.74, -6.96, 28.49], [-6.42, -6.99, 27.55]], "largest_force_eV_per_A": 0.026}, "notes_on_the_results": {"warnings": ["The joined cell has rearranged, moving an atom of Mg in MgTe by 1.3 Å, and another search could end elsewhere."]}, "run_times": ["structure search with the learned potential PET-MAD and D3 (200 atoms): 384 s on 16 vCPUs (AMD EPYC).", "r²SCAN+rVV10 potentials and edges of a bulk crystal in our DFT code, 2 runs (4 to 5 atoms): 6 to 13 s each on 16 vCPUs (AMD EPYC).", "HSE06 band edges of a bulk crystal in our DFT code, 2 runs (4 to 5 atoms): 9 to 11 s each on 16 vCPUs (AMD EPYC, Intel Xeon).", "r²SCAN+rVV10 relaxation of a slab in our DFT code, 3 runs (60 to 200 atoms): 35 to 1,197 s each on 16 vCPUs (Intel Xeon).", "r²SCAN+rVV10 single point of a slab in our DFT code, 3 runs (60 to 200 atoms): 99 to 635 s each on 16 vCPUs (Intel Xeon)."]}